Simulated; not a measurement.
{"formula": "Ba2SrNb5O15", "space_group": "P4/mbm", "property": "plasma frequency and Fermi velocity", "method": {"name": "r²SCAN", "program": "The DFT code and BoltzTraP2 26.3.1", "known_error": "In our tests on 28 metals, its plasma frequencies missed the measured ones by 13% in the median and were mostly too high, most of all in the magnets Fe and FeSn, at 1.7 and 2.6 times the measured."}, "notes": ["BoltzTraP2 interpolated the bands from 630 irreducible k-points. The sums over the Fermi surface are at 300 K, without spin–orbit coupling. The plasma frequency is Drude's, unscreened. All electrons are taken to have one mean free path λ, which isn't calculated. Correlations that make electrons heavier are left out."], "caution": "The crystal's structure or ground state is in some doubt; see the notes after the results.", "structure": {"cell": {"a": 12.585, "c": 3.973}, "sites": [["Ba", "4g", 0.1687, 0.6687, 0], ["Sr", "2a", 0, 0, 0], ["Nb", "2c", 0, 0.5, 0.5], ["Nb", "8j", 0.0771, 0.2113, 0.5], ["O", "2d", 0, 0.5, 0], ["O", "4h", 0.279, 0.779, 0.5], ["O", "8i", 0.0779, 0.2045, 0], ["O", "8j", 0.007, 0.6574, 0.5], ["O", "8j", 0.0658, 0.8631, 0.5]], "relaxed_in": "r²SCAN", "starting_structure": "a guess, made by putting other elements into another crystal's structure, and relaxing or resizing it with learned potentials"}, "values": {"plasma_frequency_eV": 2.21, "rms_fermi_velocity_1e5_m_per_s": 4.73, "resistivity_times_mean_free_path_1e-16_ohm_m2": 49.6, "lowest_plasma_frequency_eV": 1.39, "highest_plasma_frequency_eV": 3.27, "resistivity_times_mean_free_path_along_best_axis_1e-16_ohm_m2": 23.3, "resistivity_times_mean_free_path_along_worst_axis_1e-16_ohm_m2": 114}, "ground_state": {"method": "r²SCAN", "program": "dft", "energy_above_hull_meV_per_atom": 0, "magnetic_order": "none"}, "notes_on_the_results": {"notes": ["The plasma frequency is 1.39 eV in the ab plane and 3.27 along c, with a root mean square of 2.21. On their own k-mesh, these sums have 0.11 states per eV and atom at the Fermi level.", "The resistivity times λ is 114 × 10⁻¹⁶ Ω m² in the ab plane and 23.3 along c, with a harmonic mean of 49.6.", "The remaining notes are on the crystal's structure and ground state.", "The crystal's relaxation began in space group P4bm with 46 atoms in the primitive cell, and ended within 0.03 Å of the higher symmetry of space group P4/mbm.", "The ground state's Fermi level lies about 0.5 eV above a gap of about 2.3 eV, with 2 electrons between them for every 46 atoms. A functional without exact exchange, or a high symmetry, can spread out a carrier that the real crystal traps."]}, "run_times": {"this_property": ["r²SCAN single point with band energies, 9 runs (46 atoms, 80 k-points): from 60 s (bands at 24 k-points) to 7.8 min (bands at 320 k-points) on 16 vCPUs (Intel Xeon), summing to 41 min.", "BoltzTraP2, band interpolation and Boltzmann transport, 5 runs (46 atoms, 10 bands): from 3 s (24 irreducible k-points) to 5 s (630 irreducible k-points) on 4 vCPUs (AMD EPYC), summing to 18 s.", "Together these used 11 vCPU-hours."]}}